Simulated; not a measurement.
{"material": "Pm-3m SrTiO₃(100) on F-43m InP(100)", "family": "junctions of semiconductors and insulators", "design": {"substrate": "InP", "film": "SrTiO3", "fit": 1}, "method": "One abrupt interface between two stoichiometric slabs in vacuum, at 0 K, with the film strained to the substrate. The bulk runs that line the slabs up are on that build too, but HSE06's edges are from an earlier one, and keep the places that they have there against the middle of r²SCAN+rVV10's gap. Indices are on the axes of each space group's standard setting. Each crystal was relaxed beforehand in r²SCAN+rVV10 in VASP. The learned potential PET-MAD ranked its faces and endings, and with D3 chose the arrangement, and but for magnetic metals and some other magnets set the film's thinning and inner displacements and each slab's far face, which DFT at first holds as they are. On earlier builds of our DFT code (PAW, 480 eV, dipole correction), r²SCAN+rVV10 first relaxed up to 6 Å on each side of the interface, and the same atoms of each slab alone, for up to three pairs of endings. The reported pair is the one that then had the highest work of separation less the cost of its two cuts, which is the potential's less what the bare slabs gain in DFT. Our DFT code's own optimiser moved every atom of the film, in the joined cell and alone, and the substrate's outer layers in the joined cell. The bare substrate stayed as it was. Band edges are those of the unstrained bulk crystals in HSE06, plus any spin–orbit shift, lined up by the atoms' potentials in each slab's middle, and followed to the interface along any field there. The spin–orbit shifts of InP and SrTiO₃ are from r²SCAN in VASP.", "check_against_measurements": {"summary": "The valence offsets were compared with published measurements on 103 pairs, whatever face was measured, and the conduction offsets on 40, many of them derived from measured gaps. They were 0.91 and 0.93 eV off (root mean square). Half of the valence offsets were within 0.38 eV, but 19 missed by over 1 eV, and the worst by 3.9 eV. Sorted afterwards, those with a face that is said to be made neutral by a partly filled plane, or with a warning of a field, did no better than predicting no change, and those with a gap of over 6 eV were about 1.2 eV off. The work and the dipole are unchecked. About a fifth of the library was added after this comparison: most of its magnets, ordered alloys and semimetals, every crystal of over 24 atoms, and those with Pr, Nd or a noble gas.", "properties": {"valence offset": {"bar": "missed, with a mean error in a change of 0.92 eV, against a bar of 0.35 and 1.76 for predicting no change", "least_change_taken_as_resolved": "0.95 eV"}, "conduction offset": {"bar": "missed, with a mean error in a change of 0.70 eV, against a bar of 0.35 and 1.42 for predicting no change", "least_change_taken_as_resolved": "0.95 eV"}}}, "known_limit": "Our DFT code often warns that a k-mesh, which is shifted off Γ, lacks the crystal's symmetry. For 107 bulk crystals with that warning, the HSE06 gaps were within 0.1 eV of VASP's. Its effect on the slabs is untested.", "warnings": ["Nothing tests how far the two crystals would react in time, or whether this interface could be grown. Other faces, endings or oxygen contents can give very different values."], "caution": "Some of these results are doubtful; see the notes after them.", "substrate": {"formula": "InP", "space_group": "F-43m", "lattice_lengths_A": [5.886, 5.886, 5.886], "face": "(100)", "cells_in_the_ending": 2, "outer_planes_before_relaxing": "In, P₂ at 1.5 Å, In₂ at 2.9 Å", "on_the_relaxed_bare_face": "each element's outermost atom lies at a depth of 0.0 Å for In and 0.3 Å for P", "hse06_gap_eV": 1.38, "r2scan_rvv10_gap_without_spin_orbit_coupling_eV": 1.06, "spin_orbit_coupling_included": true, "bare_ionisation_energy_eV": 5.14, "bare_electron_affinity_eV": 3.76}, "film": {"formula": "SrTiO3", "space_group": "Pm-3m", "lattice_lengths_A": [3.902, 3.902, 3.902], "face": "(100)", "cells_in_the_ending": 1, "outer_planes_before_relaxing": "SrO, TiO₂ at 2.0 Å", "on_the_relaxed_bare_face": "each element's outermost atom lies at a depth of 0.0 Å for O, 0.2 Å for Sr and 1.9 Å for Ti", "note": "The lattice lengths are the unstrained crystal's, and the bare levels the strained film's.", "hse06_gap_eV": 3.34, "r2scan_rvv10_gap_without_spin_orbit_coupling_eV": 2.26, "spin_orbit_coupling_included": true, "bare_ionisation_energy_eV": 4.41, "bare_electron_affinity_eV": 1.07}, "fit": "5 cells of SrTiO₃(100) on 4 of InP(100), with [02-1] along [01-1], in 69.3 Å² and 189 atoms; the film is strained by −4.6% and −4.6% in the plane, and started at +7.1% along its normal", "values": {"valence_offset_eV": -0.93, "conduction_offset_eV": 1.02, "work_of_separation_J_per_m2": 0.75, "shortest_distance_across_A": 2.07, "interface_dipole_eV": -1.66, "alignment": "straddling (type I), with the lower conduction edge in InP and the higher valence edge in InP"}, "standard_errors": {}, "definitions": {"valence_offset_eV": "The film's valence edge less the substrate's.", "conduction_offset_eV": "The film's conduction edge less the substrate's.", "work_of_separation_J_per_m2": "The energy to part the interface into two relaxed slabs, with the film still strained.", "shortest_distance_across_A": "The shortest distance between an atom of the substrate and one of the film.", "interface_dipole_eV": "How far joining raises the film's levels against the substrate's, from where a common vacuum level puts them."}, "search": ["the learned potential PET-MAD, with D3's dispersion, relaxed 32 placings of 4 pairs of endings, and has a work of separation of 1.05 J/m² for this one", "InP(100) is made neutral by a partly filled outer plane, and ends, before relaxing and in 2 cells of its face, in In, P₂ at 1.5 Å, In₂ at 2.9 Å", "SrTiO₃ ends, before relaxing and in one cell of its face, in SrO, TiO₂ at 2.0 Å"], "other_endings": null, "bonding": "shortest distance across 2.07 Å (O–In, the film's atom first); contacts within 1.17 times their covalent radii and 0.7 Å of both atoms' shortest: O–In 1.4 per nm² at 2.07 Å, Sr–P 2.9 per nm² at 3.39–3.44 Å, Sr–In 1.4 per nm² at 3.51 Å", "structure": {"cell_A": [[0.0, 8.324, 0.0], [-8.324, 0.0, 0.0], [0.0, 0.0, 56.0]], "symbols": "In P P In In P P In In P P In In P P In In P P In In P P In In P P In In P P In In P P In In P P In In P P In In P P In In P P In In P P In In P P In In P P In Ti O O Sr O Ti O O Sr O Ti O O Sr O Ti O O Sr O Ti O O Sr O Ti O O Sr O Ti O O Sr O Ti O O Sr O Ti O O Sr O Ti O O Sr O Ti O O Sr O Ti O O Sr O Ti O O Sr O Ti O O Sr O Ti O O Sr O Ti O O Sr O Ti O O Sr O Ti O O Sr O Ti O O Sr O Ti O O Sr O Ti O O Sr O Ti O O Sr O Ti O O Sr O Ti O O Sr O Ti O O Sr O", "substrate_atoms": 64, "positions_from_the_learned_potential_A": [[-0.0, 0.0, 6.65], [-8.32, 5.95, 6.86], [-8.32, 2.39, 6.86], [-6.24, 2.08, 8.41], [-2.08, 2.08, 8.41], [-2.09, 4.16, 9.9], [-6.24, 4.16, 9.9], [-0.0, 0.0, 11.36], [0.0, 4.16, 11.36], [-0.0, 6.24, 12.83], [0.0, 2.08, 12.83], [-6.24, 2.08, 14.31], [-2.08, 2.08, 14.31], [-2.08, 4.16, 15.78], [-6.24, 4.16, 15.78], [-0.0, 0.0, 17.25], [0.0, 4.16, 17.25], [-0.0, 6.24, 18.72], [0.0, 2.08, 18.72], [-6.24, 2.08, 20.19], [-2.08, 2.08, 20.19], [-2.08, 4.16, 21.66], [-6.24, 4.16, 21.66], [-0.0, 0.0, 23.14], [0.0, 4.16, 23.14], [-0.05, 6.21, 24.69], [-0.01, 2.11, 24.69], [-6.17, 2.05, 26.04], [-6.2, 6.29, 26.0], [-2.24, 4.14, 27.72], [-5.81, 4.22, 27.59], [-8.19, 4.15, 27.31], [-4.16, 4.17, 6.65], [-4.16, 1.78, 6.86], [-4.16, 6.55, 6.86], [-2.08, 6.24, 8.41], [-6.25, 6.24, 8.41], [-6.25, 8.32, 9.9], [-2.07, 8.32, 9.9], [-4.16, 4.16, 11.36], [-4.16, 0.0, 11.36], [-4.16, 2.08, 12.83], [-4.16, 6.24, 12.83], [-2.08, 6.24, 14.31], [-6.24, 6.24, 14.31], [-6.24, 0.0, 15.78], [-2.08, 0.0, 15.78], [-4.16, 4.16, 17.25], [-4.16, 0.0, 17.25], [-4.16, 2.08, 18.72], [-4.16, 6.24, 18.72], [-2.08, 6.24, 20.19], [-6.24, 6.24, 20.19], [-6.24, 0.0, 21.66], [-2.08, 0.0, 21.66], [-4.16, 4.16, 23.14], [-4.16, 0.0, 23.14], [-4.12, 2.05, 24.62], [-4.14, 6.27, 24.6], [-2.17, 6.27, 26.15], [-2.12, 2.04, 26.13], [-6.72, 8.32, 27.58], [-1.98, 8.31, 27.74], [-4.39, 0.03, 28.16], [-8.18, 6.73, 49.09], [-0.69, 0.07, 49.35], [-1.52, 5.89, 49.35], [-2.35, 7.56, 47.13], [-8.18, 6.73, 47.26], [-8.18, 6.73, 45.02], [-0.69, 0.07, 45.24], [-1.52, 5.9, 45.24], [-2.35, 7.56, 42.91], [-8.18, 6.73, 43.17], [-8.18, 6.73, 40.81], [-0.69, 0.07, 41.08], [-1.52, 5.9, 41.09], [-2.35, 7.56, 38.73], [-8.18, 6.73, 38.99], [-8.18, 6.73, 36.63], [-0.69, 0.07, 36.91], [-1.52, 5.9, 36.91], [-2.35, 7.57, 34.64], [-8.16, 6.74, 34.78], [-8.15, 6.71, 32.55], [-0.67, 0.06, 32.73], [-1.52, 5.89, 32.72], [-2.25, 7.54, 30.72], [-8.18, 6.67, 30.69], [-4.85, 0.07, 49.09], [-5.68, 1.73, 49.35], [-6.51, 7.56, 49.35], [-7.34, 0.9, 47.13], [-4.85, 0.07, 47.26], [-4.85, 0.07, 45.02], [-5.68, 1.74, 45.24], [-6.51, 7.56, 45.24], [-7.34, 0.9, 42.91], [-4.85, 0.07, 43.17], [-4.85, 0.07, 40.81], [-5.69, 1.73, 41.08], [-6.52, 7.56, 41.09], [-7.34, 0.9, 38.73], [-4.85, 0.07, 38.99], [-4.85, 0.07, 36.63], [-5.69, 1.73, 36.91], [-6.52, 7.56, 36.91], [-7.33, 0.9, 34.63], [-4.87, 0.09, 34.78], [-4.83, 0.06, 32.47], [-5.67, 1.71, 32.66], [-6.48, 7.56, 32.63], [-7.38, 0.88, 30.54], [-4.73, 0.04, 30.54], [-6.51, 3.4, 49.09], [-7.35, 5.06, 49.35], [-8.18, 2.56, 49.35], [-0.69, 4.23, 47.13], [-6.51, 3.4, 47.26], [-6.52, 3.4, 45.02], [-7.35, 5.07, 45.24], [-8.18, 2.57, 45.24], [-0.69, 4.23, 42.91], [-6.52, 3.4, 43.17], [-6.51, 3.4, 40.81], [-7.35, 5.06, 41.08], [-8.18, 2.57, 41.09], [-0.69, 4.23, 38.73], [-6.52, 3.4, 38.99], [-6.51, 3.4, 36.63], [-7.35, 5.06, 36.91], [-8.18, 2.57, 36.91], [-0.69, 4.24, 34.65], [-6.49, 3.38, 34.79], [-6.53, 3.38, 32.55], [-7.35, 5.05, 32.78], [-8.18, 2.57, 32.85], [-0.76, 4.24, 30.72], [-6.6, 3.37, 30.71], [-3.18, 5.06, 49.09], [-4.02, 6.73, 49.35], [-4.85, 4.23, 49.35], [-5.68, 5.9, 47.13], [-3.18, 5.06, 47.26], [-3.19, 5.06, 45.02], [-4.02, 6.73, 45.24], [-4.85, 4.23, 45.24], [-5.68, 5.9, 42.91], [-3.19, 5.06, 43.17], [-3.18, 5.07, 40.81], [-4.02, 6.73, 41.08], [-4.85, 4.23, 41.09], [-5.68, 5.9, 38.73], [-3.19, 5.06, 38.99], [-3.18, 5.07, 36.63], [-4.02, 6.73, 36.91], [-4.85, 4.23, 36.91], [-5.68, 5.9, 34.63], [-3.18, 5.05, 34.78], [-3.22, 5.09, 32.57], [-4.0, 6.76, 32.83], [-4.86, 4.22, 32.74], [-5.77, 5.81, 30.47], [-3.27, 5.13, 30.72], [-1.52, 1.73, 49.09], [-2.35, 3.4, 49.35], [-3.18, 0.9, 49.35], [-4.02, 2.57, 47.13], [-1.52, 1.73, 47.26], [-1.52, 1.73, 45.02], [-2.35, 3.4, 45.24], [-3.18, 0.9, 45.24], [-4.01, 2.57, 42.91], [-1.52, 1.73, 43.17], [-1.52, 1.74, 40.81], [-2.36, 3.4, 41.08], [-3.19, 0.9, 41.09], [-4.01, 2.57, 38.73], [-1.52, 1.73, 38.99], [-1.52, 1.74, 36.63], [-2.36, 3.4, 36.91], [-3.19, 0.9, 36.91], [-4.02, 2.56, 34.62], [-1.54, 1.73, 34.78], [-1.5, 1.74, 32.57], [-2.37, 3.41, 32.69], [-3.18, 0.9, 32.71], [-3.96, 2.67, 30.63], [-1.46, 1.77, 30.72]], "relaxed_positions_A": [[-0.0, 0.0, 6.65], [-8.32, 5.95, 6.86], [-8.32, 2.39, 6.86], [-6.24, 2.08, 8.41], [-2.08, 2.08, 8.41], [-2.09, 4.16, 9.9], [-6.24, 4.16, 9.9], [0.0, 0.0, 11.36], [0.0, 4.16, 11.36], [0.0, 6.24, 12.83], [0.0, 2.08, 12.83], [-6.24, 2.08, 14.31], [-2.08, 2.08, 14.31], [-2.08, 4.16, 15.78], [-6.24, 4.16, 15.78], [0.0, 0.0, 17.25], [0.0, 4.16, 17.25], [0.0, 6.24, 18.72], [0.0, 2.08, 18.72], [-6.24, 2.08, 20.19], [-2.08, 2.08, 20.19], [-2.08, 4.16, 21.66], [-6.24, 4.16, 21.66], [0.0, 0.0, 23.14], [0.0, 4.16, 23.14], [-0.05, 6.23, 24.62], [0.0, 2.09, 24.63], [-6.18, 2.07, 26.07], [-6.25, 6.34, 26.04], [-2.31, 4.12, 27.7], [-5.84, 4.25, 27.59], [-8.23, 4.22, 27.65], [-4.16, 4.17, 6.65], [-4.16, 1.78, 6.86], [-4.16, 6.55, 6.86], [-2.08, 6.24, 8.41], [-6.25, 6.24, 8.41], [-6.25, 8.32, 9.9], [-2.07, 8.32, 9.9], [-4.16, 4.16, 11.36], [-4.16, 0.0, 11.36], [-4.16, 2.08, 12.83], [-4.16, 6.24, 12.83], [-2.08, 6.24, 14.31], [-6.24, 6.24, 14.31], [-6.24, 0.0, 15.78], [-2.08, 0.0, 15.78], [-4.16, 4.16, 17.25], [-4.16, 0.0, 17.25], [-4.16, 2.08, 18.72], [-4.16, 6.24, 18.72], [-2.08, 6.24, 20.19], [-6.24, 6.24, 20.19], [-6.24, 0.0, 21.66], [-2.08, 0.0, 21.66], [-4.16, 4.16, 23.14], [-4.16, 0.0, 23.14], [-4.11, 2.07, 24.6], [-4.17, 6.25, 24.59], [-2.15, 6.27, 26.14], [-2.08, 1.98, 26.16], [-6.67, 8.38, 27.57], [-1.92, 8.26, 27.74], [-4.34, -0.11, 28.35], [-7.97, 6.43, 49.04], [-0.47, -0.22, 49.27], [-1.33, 5.61, 49.0], [-2.08, 7.31, 47.21], [-7.97, 6.43, 47.15], [-7.97, 6.43, 45.07], [-0.48, -0.22, 45.2], [-1.32, 5.6, 45.11], [-2.13, 7.27, 43.15], [-7.97, 6.44, 43.15], [-7.97, 6.43, 41.02], [-0.48, -0.23, 41.15], [-1.31, 5.6, 41.09], [-2.12, 7.26, 39.11], [-7.96, 6.41, 39.11], [-7.96, 6.43, 36.94], [-0.48, -0.23, 37.11], [-1.31, 5.6, 37.0], [-2.12, 7.22, 35.05], [-7.92, 6.47, 35.04], [-7.95, 6.43, 32.83], [-0.47, -0.24, 33.03], [-1.3, 5.6, 33.02], [-2.16, 7.24, 31.01], [-8.02, 6.37, 30.95], [-4.62, -0.26, 49.12], [-5.44, 1.42, 49.3], [-6.29, 7.26, 49.0], [-7.14, 0.61, 47.23], [-4.59, -0.33, 47.17], [-4.64, -0.24, 45.24], [-5.46, 1.43, 45.22], [-6.3, 7.26, 45.11], [-7.16, 0.61, 43.11], [-4.66, -0.18, 43.11], [-4.64, -0.22, 41.24], [-5.47, 1.43, 41.04], [-6.3, 7.27, 41.08], [-7.15, 0.6, 39.06], [-4.61, -0.27, 39.06], [-4.64, -0.23, 37.23], [-5.47, 1.43, 37.1], [-6.3, 7.27, 37.05], [-7.19, 0.62, 35.03], [-4.69, -0.17, 34.96], [-4.65, -0.21, 33.17], [-5.47, 1.4, 32.75], [-6.27, 7.29, 32.75], [-7.1, 0.57, 30.89], [-4.54, -0.25, 30.4], [-6.31, 3.09, 49.06], [-7.14, 4.77, 49.29], [-7.97, 2.28, 49.16], [-0.47, 3.94, 47.23], [-6.35, 3.07, 47.18], [-6.3, 3.09, 45.07], [-7.14, 4.76, 45.18], [-7.97, 2.27, 45.1], [-0.46, 3.94, 43.11], [-6.25, 3.08, 43.16], [-6.31, 3.1, 41.01], [-7.13, 4.77, 41.19], [-7.97, 2.27, 41.19], [-0.49, 3.94, 39.04], [-6.36, 3.11, 39.11], [-6.31, 3.09, 36.95], [-7.14, 4.76, 37.07], [-7.98, 2.26, 37.05], [-0.5, 3.94, 34.99], [-6.27, 3.05, 35.06], [-6.33, 3.09, 32.83], [-7.12, 4.78, 33.06], [-7.97, 2.27, 33.11], [-0.57, 3.94, 31.09], [-6.4, 3.15, 30.97], [-3.0, 4.81, 49.12], [-3.81, 6.43, 49.57], [-4.65, 3.97, 48.99], [-5.53, 5.56, 47.21], [-3.02, 4.87, 47.16], [-2.98, 4.78, 45.24], [-3.81, 6.43, 45.0], [-4.64, 3.94, 45.16], [-5.49, 5.59, 43.15], [-2.97, 4.72, 43.1], [-2.98, 4.77, 41.22], [-3.81, 6.43, 41.09], [-4.64, 3.93, 41.06], [-5.48, 5.58, 39.11], [-2.98, 4.82, 39.02], [-2.98, 4.79, 37.13], [-3.81, 6.45, 36.91], [-4.65, 3.94, 37.07], [-5.47, 5.55, 35.05], [-3.0, 4.77, 34.98], [-2.99, 4.77, 32.99], [-3.84, 6.46, 32.9], [-4.66, 3.9, 33.0], [-5.43, 5.58, 30.99], [-2.99, 4.75, 31.03], [-1.31, 1.46, 49.06], [-2.18, 3.12, 49.31], [-2.97, 0.58, 49.0], [-3.81, 2.27, 47.26], [-1.28, 1.49, 47.18], [-1.31, 1.45, 45.07], [-2.16, 3.12, 45.2], [-2.98, 0.6, 45.15], [-3.81, 2.27, 43.16], [-1.35, 1.45, 43.15], [-1.31, 1.44, 41.01], [-2.14, 3.11, 41.05], [-2.98, 0.61, 41.09], [-3.81, 2.29, 39.1], [-1.3, 1.44, 39.1], [-1.32, 1.43, 36.96], [-2.15, 3.11, 37.04], [-2.99, 0.6, 37.05], [-3.78, 2.32, 35.07], [-1.35, 1.39, 35.05], [-1.29, 1.42, 32.86], [-2.15, 3.08, 33.0], [-3.0, 0.58, 32.83], [-3.77, 2.31, 31.06], [-1.22, 1.47, 30.99]], "largest_force_eV_per_A": 0.021}, "notes_on_the_results": {"warnings": ["InP's bare levels, and so the dipole, are those of its partly filled plane, and may be far from a real surface's. So may the line-up, where the crystals hardly bond.", "The slab of SrTiO₃ carries a field, by which its levels are put 0.25 eV lower at the interface than in its middle. The values are less sure for that.", "In the slab of SrTiO₃, the elements' potentials have shifted from the bulk's by amounts that differ by 0.58 eV, and their mean places its edges.", "The joined cell has rearranged, moving an atom of In in InP by 1.4 Å, and another search could end elsewhere.", "The crystals have begun to react or mix, and the values include that. These atoms have lost at least half of their shortest bonds to their own crystal, and are bonded to the other: 1 O of SrTiO₃ (from Ti to In).", "In the joined cell, through much of the slab of SrTiO₃, some distances between neighbours have changed by about 0.3 Å beyond any strain, so it may no longer have the structure that is named.", "The film is thin, and has vacuum above it, so one under an electrode could keep more polarisation. Where the cell is wide enough, it may have lost its field by splitting into columns that are polarised in opposite directions, in a pattern that depends on the cell and can differ between the joined cell and the film alone. The comparison with measurements had nearly rigid films, and doesn't test a freed one.", "The pairs of endings were ranked with nearly rigid films, and another could come first if its film were freed too. The standard errors don't allow for that, or for a tie.", "Only the first pair of endings had its film freed, so the others' values aren't given.", "Another pair of endings tied with the first, in that ranking or in the potential's alone."], "why_null": "Values of other_endings that aren't known to be sound are left out."}, "run_times": ["structure search with the learned potential PET-MAD and D3 (189 atoms): 526 s on 16 vCPUs (AMD EPYC).", "r²SCAN+rVV10 potentials and edges of a bulk crystal in our DFT code, 2 runs (2 to 5 atoms): 4 to 13 s each on 16 vCPUs (AMD EPYC, Intel Xeon).", "HSE06 band edges of a bulk crystal in our DFT code, 2 runs (2 to 5 atoms): 5 to 19 s each on 16 vCPUs (Intel Xeon).", "r²SCAN+rVV10 relaxation of a slab in our DFT code, 6 runs (64 to 189 atoms): 30 to 1,467 s each on 16 vCPUs (AMD EPYC, Intel Xeon).", "r²SCAN+rVV10 single point of a slab in our DFT code, 3 runs (189 atoms): 240 to 396 s each on 60 vCPUs (AMD EPYC).", "r²SCAN+rVV10 single point of a slab in our DFT code, 3 runs (64 to 125 atoms): 49 to 158 s each on 16 vCPUs (AMD EPYC).", "r²SCAN+rVV10 relaxation of a slab in our DFT code (125 atoms): 443 s on 16 vCPUs (AMD EPYC).", "r²SCAN+rVV10 single point of a slab in our DFT code (125 atoms): 507 s on 16 vCPUs (AMD EPYC).", "r²SCAN+rVV10 single point of a slab in our DFT code, 2 runs (189 atoms): 260 to 670 s each on 32 vCPUs (Intel Xeon).", "r²SCAN+rVV10 single point of a slab in our DFT code, 3 runs (64 to 125 atoms): 37 to 372 s each on 16 vCPUs (AMD EPYC, Intel Xeon).", "potentials and band edges of a bulk crystal in our DFT code, in r²SCAN+rVV10, 2 runs (2 to 5 atoms): 7 to 9 s each on 16 vCPUs (Intel Xeon).", "r²SCAN+rVV10 relaxation of a slab in our DFT code, by its own optimiser, 2 runs (125 to 189 atoms): 169 to 492 s each on 32 vCPUs (AMD EPYC).", "HSE06 band edges of InP, at listed points and over the zone, in our DFT code (2 atoms): 7 s on 16 vCPUs (AMD EPYC).", "HSE06 band edges of SrTiO₃, at listed points and over the zone, in our DFT code (5 atoms): 12 s on 16 vCPUs (Intel Xeon)."]}